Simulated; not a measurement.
{"property": "local vibrational modes of a defect", "host": "crystalline InGaZnO₄, with Ga and Zn ordered in rows", "formula": "InGaZnO4", "defect": "N on a site of O paired with W on a site of In", "symbol": "N_O–W_In", "charge": "+2", "space_group_of_the_host": "P2/m", "series": ["Local modes of N on a site of O paired with another defect, in crystalline InGaZnO₄, with Ga and Zn ordered in rows", "Local modes of N_O–W_In in crystalline InGaZnO₄, with Ga and Zn ordered in rows, by charge", "Local modes of N_O–W_In(+2) across hosts"], "method": "Every value is calculated by DFT, and not measured, in the plane-wave PAW program VASP 6.6.1, and is in the meta-GGA r²SCAN unless it's under another method's name. The cell has 84 sites, on the lattice of r²SCAN in our DFT code, with one mean-value k-point, a cutoff of 500 eV and the PAW files Ga_d_GW, In_d, N_GW_new, O_GW_new, W_sv_GW and Zn_GW. Its charge has a uniform background, and its forces no correction for that. Each run began with a rough one in PBEsol, from neutral atoms, whose mismatch in charge can set off a BRMIX warning there. The form and spin that it starts from were the lowest at this charge in HSE06, in a search of many sites, shapes and spins in our DFT code, on an earlier build, in which this charge is stable for some Fermi levels. That leaves out states whose carrier spreads into the host's bands. Such a search misses a lower form in about 4% of cases. r²SCAN relaxed that start, and moved the light atom (N#1) by ±0.02 Å along three axes. The other force constants began as the perfect supercell's in r²SCAN, with guessed springs for new bonds. Those that a local mode needs were then calculated, by further moves along it, until at least 95% of it lay along calculated moves. That analysis is by our own code. To compare methods, the screened hybrid HSE06 and the GGAs PBEsol and RPBE were each set to relax the defect in that cell, and to move it there along the highest of those modes, up to three (only the highest of a degenerate set), allowing for a small change in their shape. All keep that one lattice. Each method's own would change its values. There is no dispersion term, spin–orbit coupling, temperature or zero-point expansion of the lattice.", "lab_check": "For modes of heavier atoms, r²SCAN passed a check against 45 measured lines in semiconductors, with none in an oxide. It found no mode for one. Its harmonic values of the rest were 2.0% off on average and 9% at worst, and its changes between defects in one host were 8% off, with the right sign in 269 of the 270 that were over 3%. HSE06 was about 2% off, and PBEsol and RPBE 3 to 4% too low. Over both H and heavier atoms, 45 isotope shifts were 4.6% off. Most of the measured lines were read in abstracts, reviews and tables, and no mode in a gap of the host's bands was among them.", "known_error": "In 95 defects in oxides, nitrides and other crystals with wide gaps, a cell of about twice this size changed local modes by 0.5% on average and 2.6% at most, but for one that relaxed otherwise. A 2×2×2 k-mesh changed those of about 120 defects by 0.2% on average and 3% at most. Harder PAW files at 950 eV changed 115 defects' modes by 0.5% on average and 7% at most. Moving every atom changed three defects' by at most 0.2%. A mode near a band's edge can count as local in one cell and not in another, and one can be missed if it's weakly localised, above all in a gap, or if it lies mostly on a displaced neighbour. Under 1,000 cm⁻¹ HSE06's values, which come from its forces, are now and then rough. ", "definitions": "A local mode here lies outside the perfect crystal's phonon bands (over 1% above their top, or in a gap and 2.5% clear of them), and has at least 30% of its kinetic energy on the light atoms and their neighbours. The defect's other atoms may have modes of their own, which are given apart, and only where they were calculated and lie over 2% above the bands. The point group is that of the atoms within about 3 Å of the defect, to 0.05 Å. Modes that it makes degenerate are given as one, at their mean, since the cell's shape and its k-points can split them, and can lower the point group too. Wavenumbers are harmonic unless they're called anharmonic, and are for each element's commonest isotope. Whether a mode shows in infrared absorption or Raman scattering isn't calculated. A light atom's force constants and own wavenumbers are with every other atom held, along its three principal axes, and aren't lines of a spectrum. Its quartiles are those of the wavenumbers among which its kinetic energy along that axis is shared once all atoms move. Inside the host's bands these are rough, since they rest mostly on the perfect crystal's force constants, and are no sharp lines. A small v is a vacancy.", "structure_in_r²SCAN": {"shape": "One W lies on a 6-fold site of In, with 1 N at 1.80 Å and 5 O at 1.95 to 2.34 Å. One N lies on a 4-fold site of O, with 1 W at 1.80 Å, 1 Ga at 2.04 Å and 2 In at 2.40 to 2.41 Å. Those two atoms are 1.80 Å apart.", "point_group": "Cs", "atoms_Å": {"N#1": "0.000 0.000 0.000", "W#2": "1.279 0.735 1.033", "Ga#3": "-0.213 -0.123 -2.027", "In#4": "-0.261 -2.075 1.179", "In#5": "-1.931 0.822 1.179"}, "largest_force_left_eV/Å": 0.007}, "electrons_in_r²SCAN": {"net_spin_μB": 0, "least_gap_within_one_spin_at_the_k_point_eV": 2.46, "energies_of_other_net_spins_above_it_unrelaxed_eV": {"2 μB": 2.62}}, "top_of_the_host's_phonon_bands_in_r²SCAN": "697 cm⁻¹, from the force constants of a perfect cell of 168 sites. Those lack the long-range field of the longest longitudinal optical waves, which may lie higher, or in a gap. Without that field a gap among the optical bands can also close, and a mode in it then isn't listed.", "local_modes": [{"r²SCAN_wavenumber_cm⁻¹": 918, "degeneracy": 1, "lies": "32% above the host's phonon bands", "motion": "It mainly stretches W#2–N#1.", "shares_of_its_kinetic_energy": {"N#1": 0.86, "W#2": 0.04}, "moves_for_a_longest_of_1": {"N#1": "-0.63 -0.36 -0.69", "W#2": "0.04 0.02 0.03"}, "changes_of_bonds_with_those_moves": {"N#1–W#2": 1.05, "N#1–Ga#3": -0.77}, "isotopes_in_r²SCAN": [{"change": "¹⁵N in place of ¹⁴N at N#1", "wavenumber_cm⁻¹": 891, "shift_cm⁻¹": -26.7}], "by_method_cm⁻¹": {"r²SCAN": 918, "HSE06": 959, "PBEsol": 887, "RPBE": 893}, "methods'_range_as_%_of_their_mean": 7.9}], "light_atoms_in_r²SCAN": [{"atom": "N#1", "neighbours_Å": {"W#2": 1.801, "Ga#3": 2.042, "In#4": 2.401, "In#5": 2.406}, "principal_axes": [{"axis": "-0.63 -0.36 -0.69", "force_constant_eV/Å²": 39.0, "own_wavenumber_cm⁻¹": 870, "quartiles_cm⁻¹": [920, 920, 920]}, {"axis": "-0.59 -0.36 0.72", "force_constant_eV/Å²": 8.7, "own_wavenumber_cm⁻¹": 411, "quartiles_cm⁻¹": [340, 380, 500]}, {"axis": "0.51 -0.86 -0.02", "force_constant_eV/Å²": 7.34, "own_wavenumber_cm⁻¹": 377, "quartiles_cm⁻¹": [320, 350, 410]}]}], "bonds_by_method_Å": {"N#1–W#2": {"r²SCAN": 1.801, "HSE06": 1.778, "PBEsol": 1.816, "RPBE": 1.819}}, "host_crystal": {"primitive_cell_Å": ["6.6346 0.0248 0.0275", "-1.6479 2.8543 0.0000", "1.6985 0.9806 8.6074"], "supercell_matrices": {"84 sites": [[1, 2, -1], [0, -2, -1], [-1, 2, 0]]}}, "run_times": ["r²SCAN relaxation, force constants and local modes, in VASP, in the small cell (84 atoms): 3,797 s on 16 vCPUs (AMD EPYC).", "HSE06 relaxation and displacements, in VASP, in the small cell (84 atoms): 5,378 s on 32 vCPUs (Intel Xeon).", "PBEsol relaxation and displacements, in VASP, in the small cell (84 atoms): 1,182 s on 16 vCPUs (AMD EPYC).", "RPBE relaxation and displacements, in VASP, in the small cell (84 atoms): 970 s on 16 vCPUs (AMD EPYC).", "r²SCAN single point at another spin, in VASP, in the small cell (84 atoms): 295 s on 16 vCPUs (AMD EPYC)."]}